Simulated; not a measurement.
{"material": "amorphous Al₆₂Mg₁₇La₁₅Si₆ oxide", "family": "silicate, aluminate and oxynitride glasses", "design": {"Al": 62, "Mg": 17, "Sr": 0, "La": 15, "Y": 0, "Sc": 0, "Ta": 0, "Ti": 0, "nitrogen": 0}, "nominal_atomic_percent": {"Al": 25.36, "Mg": 6.95, "La": 6.13, "Si": 2.45, "O": 59.1}, "method": "One small cell of this glass, which a learned potential quenched from the melt. r²SCAN in the DFT code relaxed the atoms without spin, in a cell whose volume the potential had set, and HSE06 was run on the result. A gap lies between a cell's highest filled and lowest empty levels at Γ, so tail and defect states count. The formation energy is from the elements' crystals and O₂ and N₂ molecules, with no correction. The quench is many orders of magnitude faster than any real melt's, and the glass has no hydrogen or pores, so a deposited film may be denser or lighter. This composition may crystallise or unmix when it is really melted.", "check_against_measurements": "None of these values has been checked against measurements.", "atoms_in_the_cell": {"Al": 21, "La": 5, "Mg": 5, "O": 48, "Si": 2}, "shows_crystalline_order": false, "formation_energy_ev_per_atom": -3.181, "r2scan_gap_ev": 4.0, "hse06_gap_ev": 5.308, "relaxation": {"converged": true, "steps": 7, "energy_change_ev": -0.071, "largest_force_left_ev_per_angstrom": 0.043}, "structure_from_the_learned_potential": {"cubic_cell_side_angstrom": 10.113, "positions_angstrom": {"Al": [[0.375, 9.171, 3.187], [6.334, 7.758, 3.379], [5.628, 4.808, 2.343], [9.633, 2.108, 5.956], [4.863, 4.436, 9.854], [4.724, 1.112, 7.359], [2.445, 4.908, 2.257], [1.425, 6.683, 4.584], [6.23, 1.454, 9.717], [1.459, 1.684, 2.14], [7.815, 3.76, 1.086], [5.229, 0.045, 4.524], [3.195, 1.77, 9.763], [6.249, 8.146, 0.301], [9.208, 4.639, 8.067], [0.406, 9.188, 6.162], [1.848, 4.715, 9.507], [4.618, 2.922, 5.101], [7.24, 2.642, 4.081], [10.02, 4.003, 3.523], [8.089, 9.89, 4.367]], "La": [[9.334, 6.653, 0.944], [3.414, 8.195, 7.74], [2.272, 4.273, 6.526], [2.959, 8.704, 1.433], [7.287, 9.091, 7.462]], "Mg": [[6.895, 3.307, 7.251], [2.371, 0.983, 5.097], [4.098, 6.24, 4.56], [10.008, 2.321, 9.58], [8.571, 0.341, 1.059]], "O": [[0.52, 5.196, 4.663], [6.794, 0.918, 4.18], [1.426, 5.447, 0.902], [8.929, 3.071, 7.253], [8.008, 5.641, 7.296], [5.73, 7.197, 7.168], [8.899, 9.764, 2.884], [0.751, 5.163, 8.176], [2.803, 1.043, 1.179], [4.141, 1.414, 4.313], [8.977, 2.789, 4.399], [3.98, 2.531, 6.707], [0.806, 8.035, 1.989], [6.62, 3.393, 2.68], [0.412, 8.168, 4.686], [7.09, 7.811, 1.8], [6.312, 3.227, 5.422], [7.593, 2.074, 0.485], [2.583, 6.408, 3.24], [4.537, 7.887, 0.069], [0.0, 1.56, 1.245], [2.06, 9.619, 6.341], [4.818, 2.584, 9.902], [6.394, 4.879, 0.729], [5.729, 6.116, 3.506], [5.13, 9.866, 6.301], [1.876, 2.925, 9.406], [6.528, 9.829, 9.914], [1.644, 8.653, 9.341], [5.93, 4.689, 8.341], [1.49, 3.4, 2.781], [9.164, 8.878, 10.053], [7.147, 7.144, 9.227], [7.208, 8.461, 4.789], [2.65, 6.689, 5.895], [1.486, 0.396, 3.406], [9.75, 8.45, 7.547], [8.926, 4.224, 9.76], [4.868, 8.799, 3.463], [9.179, 0.314, 5.718], [6.382, 1.494, 7.931], [3.449, 5.1, 8.951], [3.774, 4.332, 4.64], [10.09, 0.681, 8.524], [4.042, 4.579, 1.566], [8.943, 4.607, 2.264], [1.199, 2.368, 5.776], [3.755, 0.501, 8.659]], "Si": [[6.625, 6.132, 8.016], [0.18, 9.245, 8.939]]}}, "structure_relaxed_by_dft": {"cubic_cell_side_angstrom": 10.113, "positions_angstrom": {"Al": [[0.367, 9.174, 3.162], [6.345, 7.738, 3.401], [5.616, 4.801, 2.354], [9.641, 2.106, 5.956], [4.857, 4.446, 9.859], [4.734, 1.116, 7.37], [2.439, 4.905, 2.275], [1.407, 6.673, 4.586], [6.213, 1.448, 9.732], [1.455, 1.685, 2.116], [7.806, 3.766, 1.076], [5.23, 0.043, 4.533], [3.192, 1.768, 9.752], [6.235, 8.137, 0.329], [9.213, 4.654, 8.064], [0.41, 9.184, 6.142], [1.861, 4.725, 9.526], [4.614, 2.917, 5.101], [7.238, 2.642, 4.084], [10.01, 4.003, 3.512], [8.096, 9.881, 4.357]], "La": [[9.353, 6.65, 0.904], [3.392, 8.203, 7.761], [2.286, 4.266, 6.561], [2.981, 8.694, 1.472], [7.318, 9.079, 7.504]], "Mg": [[6.893, 3.309, 7.257], [2.357, 0.982, 5.079], [4.08, 6.233, 4.567], [10.037, 2.32, 9.546], [8.575, 0.359, 1.041]], "O": [[0.512, 5.182, 4.664], [6.799, 0.91, 4.182], [1.419, 5.441, 0.919], [8.927, 3.083, 7.242], [8.017, 5.67, 7.304], [5.731, 7.194, 7.179], [8.898, 9.782, 2.871], [0.753, 5.186, 8.199], [2.801, 1.032, 1.167], [4.142, 1.404, 4.323], [8.979, 2.768, 4.384], [4.001, 2.538, 6.718], [0.786, 8.039, 1.961], [6.619, 3.387, 2.681], [0.414, 8.176, 4.664], [7.091, 7.789, 1.816], [6.312, 3.215, 5.426], [7.578, 2.077, 0.485], [2.573, 6.415, 3.246], [4.527, 7.879, 0.071], [0.003, 1.569, 1.213], [2.056, 9.625, 6.328], [4.809, 2.595, 9.882], [6.384, 4.893, 0.744], [5.712, 6.109, 3.521], [5.135, 9.866, 6.311], [1.885, 2.937, 9.399], [6.521, 9.823, 9.939], [1.64, 8.662, 9.334], [5.937, 4.694, 8.347], [1.477, 3.395, 2.779], [9.153, 8.908, 10.015], [7.144, 7.147, 9.237], [7.241, 8.446, 4.795], [2.63, 6.684, 5.905], [1.483, 0.393, 3.385], [9.771, 8.44, 7.533], [8.915, 4.219, 9.747], [4.877, 8.787, 3.481], [9.188, 0.31, 5.71], [6.398, 1.482, 7.945], [3.451, 5.127, 8.953], [3.76, 4.323, 4.644], [10.108, 0.691, 8.481], [4.031, 4.581, 1.574], [8.942, 4.616, 2.25], [1.203, 2.365, 5.788], [3.771, 0.488, 8.667]], "Si": [[6.632, 6.132, 8.021], [0.184, 9.267, 8.921]]}}, "run_times": ["a learned potential's quench at 7 K/ps in LAMMPS, 4 melts to a run, 4 runs (399 to 401 atoms): 4,448 to 5,209 s each on 4 vCPUs (AMD EPYC).", "a learned potential's quench of 6 small cells in LAMMPS (83 atoms): 197 s on 4 vCPUs (AMD EPYC).", "r²SCAN relaxation, 6 runs (81 to 83 atoms): 19 to 44 s each on 16 vCPUs (AMD EPYC, Intel Xeon).", "r²SCAN single point, 6 runs (81 to 83 atoms): 6 to 12 s each on 16 vCPUs (AMD EPYC, Intel Xeon).", "HSE06 single point, 6 runs (81 to 83 atoms): 13 to 32 s each on 16 vCPUs (AMD EPYC, Intel Xeon)."]}